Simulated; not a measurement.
{"title": "Sb dissolved in ordered Ti₂CN", "series": ["Guests in ordered Ti₂CN, between the sites", "Guests in ordered Ti₂CN, on the C site", "Guests in ordered Ti₂CN, on the N site", "Guests in ordered Ti₂CN, on the Ti site", "Sb in conducting nitrides, between the sites", "Sb in conducting nitrides, on a metal's site", "Sb in conducting nitrides, on a non-metal's site"], "method": "Plane-wave PAW DFT in our DFT code, in a neutral periodic cell of the ideal crystal, of fixed size, at 0 K, with no zero-point energy or spin–orbit coupling. The learned potentials PET-MAD-S 1.6 and PET-OMat-S 1.0 proposed starting structures, and give none of the values. r²SCAN relaxed them with quicker settings: a 2×2×2 k-mesh, a smearing of 0.2 eV, coarser grids, larger cores for a host's late metals, and plane waves that fade out around 390 eV. r²SCAN's energies are single points at those structures, on a 6×6×6 mesh (interpolated from a coarser one) with that cutoff at 510 eV and a search for lower electronic and magnetic states, and are extrapolated from a smearing of 0.1 eV to none. PBEsol, RPBE and optB86b-vdW gave single points on the coarse mesh, with spin only where r²SCAN has moments and with those structures stretched to each one's own lattice, and take r²SCAN's correction for the mesh.", "definitions": "A solution energy is that of putting one guest atom in the crystal, and is positive where that costs energy. The guest comes from rhombohedral Sb. A removed host atom joins its own pure element (hexagonal close-packed Ti; diamond; N₂ gas), so energies for different sites aren't for one equilibrium. A relaxation volume is by how much the defect would swell the crystal at a fixed shape (which the bulk modulus also assumes), from the cell's pressure. The strain energy is roughly what that swelling would take off the solution energy, and hasn't been taken off.", "known_errors": "These solution energies haven't been checked against measurements. In tests, a final mesh 1.6 times as dense moved 9 solution energies by 0.03 eV on average (0.9% of their size, and 0.06 eV at most). Cells of twice the size moved 15 solution energies by 0.05 eV on average (1.4% of their size, and 0.19 eV at most). VASP in our DFT code's place moved 9 solution energies by 0.01 eV on average (0.3% of their size, and 0.03 eV at most).", "host": {"name": "ordered Ti₂CN", "structure": "rock salt with C and N in the γ-LiFeO₂ order, as a model of the random alloy", "space_group": "I4_1/amd (141)", "r²SCAN lattice constants, Å": [4.272, 4.272, 8.582], "r²SCAN bulk modulus, GPa": 280, "supercell": "128 sites, at least 12.08 Å from their images", "formation energy, eV per atom": {"r²SCAN": -1.54, "PBEsol": -1.47, "RPBE": -1.24, "optB86b-vdW": -1.49}, "r²SCAN mean Bader charges, e": {"Ti": 1.83, "C": -1.9, "N": -1.76}}, "sites": {"on the Ti site": {"solution energy, eV": {"against pure Ti": {"r²SCAN": 7.61, "PBEsol": 7.31, "RPBE": 7.17, "optB86b-vdW": 7.45}}, "agreement": "r²SCAN, PBEsol, RPBE and optB86b-vdW put it from 7.17 to 7.61 eV, a spread of 6% of r²SCAN's value.", "in r²SCAN": {"guest's nearest atoms' distances, Å": {"C": [2.15, 2.15, 2.15], "N": [2.16, 2.16, 2.19]}, "guest's Bader charge, e": 2.16, "guest's Bader volume, Å³": 10.7, "guest's moment, μB": 0.0, "relaxation volume, Å³": 6.8, "those distances in the perfect crystal, Å": {"C": [2.12, 2.14, 2.14], "N": [2.14, 2.14, 2.17]}, "guest's distance from the site, Å": 0.01, "largest move of a host atom, Å": 0.07, "strain energy of the fixed cell, eV": 0.03, "atoms around the guest (x y z from it, Å)": "C 0.00 2.15 -0.04; C 0.00 -2.15 -0.04; C 0.00 0.00 2.15; N 2.16 0.00 -0.04; N -2.16 0.00 -0.04; N 0.00 0.00 -2.19; Ti 0.00 -2.18 2.13; Ti 0.00 2.18 2.13; Ti 2.17 0.00 2.18; Ti -2.17 0.00 2.18; Ti 2.18 2.19 -0.06; Ti -2.18 2.19 -0.06; Ti 2.18 -2.19 -0.06; Ti -2.18 -2.19 -0.06; Ti 0.00 -2.19 -2.20; Ti 0.00 2.19 -2.20; Ti 2.18 0.00 -2.24; Ti -2.18 0.00 -2.24"}}, "on the C site": {"solution energy, eV": {"against pure C": {"r²SCAN": 8.72, "PBEsol": 8.08, "RPBE": 8.05, "optB86b-vdW": 8.16}}, "agreement": "r²SCAN, PBEsol, RPBE and optB86b-vdW put it from 8.05 to 8.72 eV, a spread of 8% of r²SCAN's value.", "in r²SCAN": {"guest's nearest atoms' distances, Å": {"Ti": [2.41, 2.41, 2.41, 2.41, 2.43, 2.43], "N": [3.06, 3.06, 3.06, 3.06, 3.06, 3.06, 3.06, 3.06], "C": [3.06, 3.06, 3.06, 3.06]}, "guest's Bader charge, e": -0.76, "guest's Bader volume, Å³": 19.3, "guest's moment, μB": 0.0, "relaxation volume, Å³": 21.0, "those distances in the perfect crystal, Å": {"Ti": [2.12, 2.12, 2.14, 2.14, 2.14, 2.14]}, "guest's distance from the site, Å": 0.0, "largest move of a host atom, Å": 0.31, "strain energy of the fixed cell, eV": 0.31, "atoms around the guest (x y z from it, Å)": "Ti 2.41 0.00 -0.03; Ti -2.41 0.00 -0.03; Ti 0.00 2.41 0.03; Ti 0.00 -2.41 0.03; Ti 0.00 0.00 -2.43; Ti 0.00 0.00 2.43; N -2.16 -2.16 0.00; N 2.16 -2.16 0.00; N 0.00 -2.15 -2.17; N -2.16 2.16 0.00; N 2.16 2.16 0.00; N 0.00 2.15 -2.17; C 0.00 -2.16 2.16; C 0.00 2.16 2.16; C 2.16 0.00 -2.16; C -2.16 0.00 -2.16; N 2.16 0.00 2.18; N -2.16 0.00 2.18"}}, "on the N site": {"solution energy, eV": {"against pure N": {"r²SCAN": 10.08, "PBEsol": 9.67, "RPBE": 8.9, "optB86b-vdW": 9.69}}, "agreement": "r²SCAN, PBEsol, RPBE and optB86b-vdW put it from 8.90 to 10.08 eV, a spread of 12% of r²SCAN's value.", "in r²SCAN": {"guest's nearest atoms' distances, Å": {"Ti": [2.42, 2.42, 2.43, 2.43, 2.43, 2.43], "C": [3.05, 3.05, 3.05, 3.05, 3.06, 3.06, 3.07, 3.07], "N": [3.07, 3.07, 3.07, 3.07]}, "guest's Bader charge, e": -0.72, "guest's Bader volume, Å³": 19.1, "guest's moment, μB": 0.0, "relaxation volume, Å³": 22.2, "those distances in the perfect crystal, Å": {"Ti": [2.14, 2.14, 2.14, 2.14, 2.17, 2.17]}, "guest's distance from the site, Å": 0.0, "largest move of a host atom, Å": 0.29, "strain energy of the fixed cell, eV": 0.34, "atoms around the guest (x y z from it, Å)": "Ti 0.00 0.00 -2.42; Ti 0.00 0.00 2.42; Ti 2.43 0.00 0.04; Ti -2.43 0.00 0.04; Ti 0.00 2.43 -0.02; Ti 0.00 -2.43 -0.02; C 2.16 2.16 0.00; C -2.16 2.16 0.00; C -2.16 -2.16 0.00; C 2.16 -2.16 0.00; C 0.00 2.16 -2.16; C 0.00 -2.17 -2.16; C 2.17 0.00 2.17; C -2.17 0.00 2.17; N -2.16 0.00 -2.18; N 2.16 0.00 -2.18; N 0.00 2.16 2.18; N 0.00 -2.16 2.19"}}, "added, as an interstitial": {"solution energy, eV": {"r²SCAN": 12.4, "PBEsol": 11.47, "RPBE": 11.39, "optB86b-vdW": 11.66}, "agreement": "r²SCAN, PBEsol, RPBE and optB86b-vdW put it from 11.39 to 12.40 eV, a spread of 8% of r²SCAN's value.", "in r²SCAN": {"form": "The guest is on a site of N, 0.08 Å from its centre. An atom of N (3.1 Å from the guest) stands on a site of C. An atom of C (2.1 Å from the guest) lies off the sites, 1.47 Å from an atom of C.", "guest's nearest atoms' distances, Å": {"C": [2.1], "Ti": [2.41, 2.42, 2.45, 2.46, 2.48, 2.53]}, "guest's Bader charge, e": -0.35, "guest's Bader volume, Å³": 17.8, "guest's moment, μB": 0.0, "relaxation volume, Å³": 28.5, "atoms around the guest (x y z from it, Å)": "C 0.98 -1.58 0.97; Ti -2.41 0.04 0.00; Ti 0.06 0.06 -2.42; Ti 0.08 2.45 0.07; Ti 0.14 0.11 2.46; Ti 2.48 0.12 0.08; Ti -0.18 -2.51 -0.30; C 2.08 -2.10 0.13; C 0.17 -2.10 2.09; C -2.10 0.04 -2.14; C -2.09 2.18 0.03; C -2.16 -2.14 -0.01; N -2.10 0.03 2.20; N 0.07 2.18 -2.15; N 2.23 0.04 -2.14; N 0.03 -2.14 -2.24; C 0.07 2.21 2.20; C 2.22 2.20 0.04; N 2.30 0.11 2.28", "strain energy of the fixed cell, eV": 0.57}}}, "run_times": ["r²SCAN relaxation of the perfect supercell, in our DFT code (128 atoms): 63 s on 16 vCPUs (AMD EPYC).", "r²SCAN single points at the full cutoff, on the fine mesh with a search for lower electronic states, and on the coarse mesh, in our DFT code (128 atoms): 909 s on 16 vCPUs (AMD EPYC).", "single points in PBEsol, RPBE, optB86b-vdW, in our DFT code (128 atoms): 143 s on 8 vCPUs (AMD EPYC).", "relaxations of a reference crystal or molecule in each functional, in our DFT code, 10 runs (2 to 8 atoms): 5 to 119 s each on 8 vCPUs (AMD EPYC).", "a search for single sites' forms with the learned potential PET-OMat-S 1.0, which only proposes structures, 3 runs (128 atoms): 58 to 65 s each on 4 vCPUs (Intel Xeon).", "r²SCAN relaxations of one site, in our DFT code, 3 runs (128 atoms): 93 to 105 s each on 8 vCPUs (AMD EPYC 9755).", "r²SCAN single points at the full cutoff, on the fine mesh with a search for lower electronic states, and on the coarse mesh, in our DFT code, 8 runs (128 to 129 atoms): 38 to 47 s each on one H100.", "single points in PBEsol, RPBE, optB86b-vdW, in our DFT code, 4 runs (128 to 129 atoms): 11 to 28 s each on one H100.", "a search for forms and paths with the learned potential PET-OMat-S 1.0, which only proposes structures, 2 runs (129 atoms): 3,075 to 4,334 s each on 8 vCPUs (AMD EPYC).", "a stretch of the search for the lowest path, which is many r²SCAN relaxations and elastic bands, in our DFT code, 2 runs (129 atoms): 840 to 1,446 s each on one H100.", "a search for forms and paths with the learned potential PET-MAD-S 1.6, which only proposes structures (129 atoms): 6,584 s on 8 vCPUs (Intel Xeon)."]}